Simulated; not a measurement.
{"property": "how strain changes a point defect's energies", "host": "β-Ga2O3", "formula": "Ga2O3", "defect": "Mo on a site of Ga", "symbol": "Mo_Ga", "method": "Plane-wave PAW DFT, in a supercell of 170 sites with one k-point away from Γ, Gaussian smearing of 0.01 eV and no symmetry, at 0 K and without vibrations, dispersion or spin–orbit coupling. Each charge starts from its own lowest site, structure and spin, which a search of many sites, rebonded shapes and random moves had found in r²SCAN and HSE06, without strain and with an older build. HSE06 relaxed the atoms to 0.005 eV/Å without strain, and to 0.01 at each strain of the series. DD-r²SCAN and r²SCAN each moved the atoms again, without strain. Each method has its own lattice and elastic constants, and its cutoff's middle is 510 eV in HSE06, 570 eV in DD-r²SCAN and 570 eV in r²SCAN. DD-r²SCAN is a dielectric-dependent global hybrid on r²SCAN, whose 26.5% of exact exchange is the inverse of r²SCAN's optical permittivity. G₀W₀ gives only the slope of the host's gap, on r²SCAN's orbitals and lattice and among 4×2×2 k-points, and warned that its gap or screening isn't converged. Each relaxed cell was searched for lower electronic states, with an open shell's net spin held. A strained one starts from the unstrained structure and magnetic order, so another form may come lower under strain. Dipoles come from the stress less the perfect supercell's, averaged over the defect's own symmetry. Charged formation energies have Kumagai and Oba's correction, with r²SCAN's static permittivity and its slope in the strain. Their dipoles take the band edge's own slope, in place of the program's estimated offset.", "known_error": "Against measurements, and as a share of their mean size, HSE06 missed the volumes of 12 dopants in Si, Ge, GaAs and diamond by 20% on average, the pressure shifts of 16 levels in Si, Ge, GaAs and InP by 19%, and the traceless dipoles of 6 defects in Si and diamond by 26%, with every clear sign right. Most of those levels' shifts are largely the band's own. No other host was checked, and so no oxide or nitride.", "definitions": "Strain and stress are positive in tension. The conventional cell's a lies along x and its b in the plane of x and y, and tensors are listed as xx, yy, zz, yz, xz and xy. The elastic dipole is minus the formation energy's slope in the strain, with the atoms' chemical potentials fixed. The relaxation volume is that energy's slope in the pressure, where 1 Å³ is 6.24 meV/GPa. It's the crystal's change of volume at a fixed number of sites. An atom's listed neighbours are only its nearest, and may leave out bonds that are over about a tenth longer. A charged defect's values depend on where its electrons go, and have the Fermi level tied to the valence band's top unless they name the conduction band. Where a strain splits either edge, dipoles and slopes take its mean, while the series takes the highest valence state and the lowest conduction one. Under biaxial strain the crystal is a film on the named plane with a free face, and under uniaxial stress a bar along the named direction with free sides, both by linear elasticity. The values hold only for the printed form and its copies under the host's symmetry. Any form on an unlike site or along an unlike bond wasn't strained, though it can lie close in energy and have slopes of the other sign.", "notes": ["By the search it can also take the charge 0, at which it wasn't strained.", "All the methods share a supercell and k-point that needn't have the host's symmetry. Where an unpaired electron has nearly equal orbitals to choose from, that can pick one or turn the dipole."], "host_crystal": {"space_group": "C2/m", "a_b_c_Å": {"HSE06": [12.279, 3.042, 5.808], "DD-r²SCAN": [12.163, 3.017, 5.77], "r²SCAN": [12.256, 3.04, 5.809]}, "β_in_HSE06_degrees": 103.8, "volume_per_atom_Å3": {"HSE06": 10.53, "DD-r²SCAN": 10.28, "r²SCAN": 10.51}, "bulk_modulus_GPa": {"HSE06": 181, "DD-r²SCAN": 197, "r²SCAN": 181}, "elastic_constants_in_HSE06_GPa": {"C11": 246, "C12": 127, "C13": 135, "C15": -19, "C22": 357, "C23": 81, "C25": 14, "C33": 358, "C35": 8, "C44": 52, "C46": 18, "C55": 76, "C66": 99}, "band_gap_eV": {"HSE06": 4.19, "DD-r²SCAN": 5.74, "r²SCAN": 3.02}, "gap_under_pressure_meV_per_GPa": {"HSE06": 46.3, "DD-r²SCAN": 44.7, "r²SCAN": 45.0, "G₀W₀": 53.8}, "dipole_to_add_per_unit_charge_for_the_conduction_band_in_HSE06_eV": [8.4, 7.8, 9.0, 0.0, -0.6, 0.0]}, "states": [{"charge": 3, "net_spin_μB": 0, "structure_in_HSE06": {"point_group_within_0.1_Å": "m", "in_words": "One Mo has 4 O at 1.73 to 1.77 Å, and lies on a site of Ga, which in the perfect crystal has 4 neighbours at a mean 1.84 Å.", "nearest_atoms_Å": ["Mo 0.00 0.00 0.00", "O -0.59 0.00 -1.63", "O -1.33 0.00 1.13", "O 0.83 -1.54 0.26", "O 0.82 1.54 0.27"]}, "Bader_charges_and_volumes_in_HSE06": "Mo +2.83 e and 9.8 Å³; the perfect host's Ga +2.01 e and 7.7 Å³; the perfect host's O -1.34 e and 12.4 Å³", "elastic_dipole_eV": {"HSE06": [7.6, 12.0, 9.4, 0.0, 2.2, 0.0], "r²SCAN": [5.6, 11.9, 9.3, 0.0, 1.8, 0.0]}, "relaxation_volume_Å3": {"HSE06": 8.3, "DD-r²SCAN": 7.8, "r²SCAN": 7.5}, "relaxation_volume_with_the_Fermi_level_at_the_conduction_band_Å3": {"HSE06": 30.6, "DD-r²SCAN": 29.3, "r²SCAN": 29.1}, "slopes_of_the_formation_energy": {"meV_per_%_of_biaxial_strain": {"(0 0 1)": {"HSE06": -142, "DD-r²SCAN": -146, "r²SCAN": -120}}, "meV_per_%_of_strain_under_uniaxial_stress": {"[1 0 0]": {"HSE06": -18, "DD-r²SCAN": -16, "r²SCAN": 2}}}}, {"charge": 2, "net_spin_μB": 1, "structure_in_HSE06": {"point_group_within_0.04_Å": "m", "in_words": "One Mo has 4 O at 1.91 to 1.92 Å and 2 O at 2.08 to 2.09 Å, and lies on a site of Ga, which in the perfect crystal has 6 neighbours at a mean 2.00 Å. The largest moments, in μB, are 0.81 on Mo.", "nearest_atoms_Å": ["Mo 0.00 0.00 0.00", "O -1.89 0.00 -0.26", "O 0.26 1.50 -1.15", "O 0.26 -1.50 -1.16", "O 1.83 0.00 0.58", "O -0.19 -1.52 1.42", "O -0.20 1.52 1.42"]}, "Bader_charges_and_volumes_in_HSE06": "Mo +2.73 e and 9.2 Å³", "elastic_dipole_eV": {"HSE06": [2.3, 7.5, 6.0, 0.0, -0.4, 0.0], "DD-r²SCAN": [2.8, 8.4, 6.6, 0.0, -0.3, 0.0], "r²SCAN": [2.2, 7.6, 6.4, 0.0, -0.7, 0.0]}, "relaxation_volume_Å3": {"HSE06": 4.2, "DD-r²SCAN": 4.4, "r²SCAN": 4.3}, "relaxation_volume_with_the_Fermi_level_at_the_conduction_band_Å3": {"HSE06": 19.1, "DD-r²SCAN": 18.7, "r²SCAN": 18.7}, "slopes_of_the_formation_energy": {"meV_per_%_of_biaxial_strain": {"(0 0 1)": {"HSE06": -60, "DD-r²SCAN": -70, "r²SCAN": -57}}, "meV_per_%_of_strain_under_uniaxial_stress": {"[1 0 0]": {"HSE06": 20, "DD-r²SCAN": 18, "r²SCAN": 23}}}}, {"charge": 1, "net_spin_μB": 2, "structure_in_HSE06": {"point_group_within_0.04_Å": "1", "in_words": "One Mo has 6 O at 1.94 to 2.11 Å, and lies on a site of Ga, which in the perfect crystal has 6 neighbours at a mean 2.00 Å. The largest moments, in μB, are 1.62 on Mo.", "nearest_atoms_Å": ["Mo 0.00 0.00 0.00", "O 0.32 -1.50 -1.18", "O -1.94 0.04 -0.35", "O 0.34 1.60 -1.21", "O 1.92 0.01 0.65", "O -0.16 1.55 1.39", "O -0.15 -1.55 1.42"]}, "Bader_charges_and_volumes_in_HSE06": "Mo +2.39 e and 10.3 Å³", "elastic_dipole_eV": {"HSE06": [4.1, 6.8, 5.6, -1.2, 0.4, -0.3], "DD-r²SCAN": [4.9, 8.0, 6.4, -1.2, 0.5, -0.3], "r²SCAN": [4.2, 7.2, 6.0, -1.2, 0.2, -0.3]}, "relaxation_volume_Å3": {"HSE06": 4.7, "DD-r²SCAN": 5.0, "r²SCAN": 4.9}, "relaxation_volume_with_the_Fermi_level_at_the_conduction_band_Å3": {"HSE06": 12.1, "DD-r²SCAN": 12.2, "r²SCAN": 12.1}, "slopes_of_the_formation_energy": {"meV_per_%_of_biaxial_strain": {"(0 0 1)": {"HSE06": -75, "DD-r²SCAN": -89, "r²SCAN": -76}}, "meV_per_%_of_strain_under_uniaxial_stress": {"[1 0 0]": {"HSE06": -4, "DD-r²SCAN": -7, "r²SCAN": -2}}}}], "levels": [{"transition": "(+3/+2)", "notes": ["These charges' lowest forms are different centres, on unlike sites. So this level and its shifts hold only if the defect can move from one to the other."], "above_the_valence_band_eV": {"HSE06": 1.36, "DD-r²SCAN": 1.75, "r²SCAN": 0.67}, "growth_of_its_distance_from_the_valence_band_meV_per_GPa": {"HSE06": -26, "DD-r²SCAN": -21, "r²SCAN": -20}, "growth_of_its_distance_from_the_conduction_band_meV_per_GPa": {"HSE06": 72, "DD-r²SCAN": 66, "r²SCAN": 65}}, {"transition": "(+2/+1)", "above_the_valence_band_eV": {"HSE06": 2.07, "DD-r²SCAN": 2.53, "r²SCAN": 1.41}, "growth_of_its_distance_from_the_valence_band_meV_per_GPa": {"HSE06": 3, "DD-r²SCAN": 4, "r²SCAN": 4}, "growth_of_its_distance_from_the_conduction_band_meV_per_GPa": {"HSE06": 44, "DD-r²SCAN": 41, "r²SCAN": 41}}], "agreement_of_the_methods": "Each of the defect's volumes and slopes has 3 methods. Of the 14 that aren't close to zero, they differ on the sign of 1 (the uniaxial slope for the charge +3 on [1 0 0]), and their range is a median 10% of the largest size. They agree on the order of the charges' volumes.", "series_in_HSE06": {"hydrostatic_pressure": {"volume_change_%": [-1.5, 0.0, 1.5], "pressure_GPa": [2.8, 0.0, -2.63], "band_gap_eV": [4.316, 4.19, 4.065], "charge_+3": {"change_in_formation_energy_meV": [140, 0, -148], "the_same_at_the_conduction_band_meV": [517, 0, -524], "mean_distance_from_Mo_to_its_4_nearest_O_Å": [1.754, 1.755, 1.756]}, "charge_+2": {"change_in_formation_energy_meV": [74, 0, -74], "the_same_at_the_conduction_band_meV": [326, 0, -324], "mean_distance_from_Mo_to_its_6_nearest_O_Å": [1.964, 1.969, 1.975]}, "charge_+1": {"change_in_formation_energy_meV": [81, 0, -78], "the_same_at_the_conduction_band_meV": [207, 0, -203], "mean_distance_from_Mo_to_its_6_nearest_O_Å": [2.021, 2.027, 2.034]}, "(+3/+2)_between_different_centres_above_the_valence_band_eV": [1.296, 1.362, 1.436], "(+2/+1)_above_the_valence_band_eV": [2.073, 2.066, 2.063]}, "biaxial_strain_on_(0 0 1)": {"strain_%": [-2.0, -1.0, 0.0, 1.0, 2.0], "stress_GPa": [-7.17, -3.62, 0.0, 3.62, 7.17], "volume_change_per_unit_strain": 1.39, "band_gap_eV": [4.386, 4.293, 4.19, 4.038, 3.861], "rise_of_the_valence_top_beyond_its_mean_slope_meV": [-2, -1, 0, 41, 98], "charge_+3": {"change_in_formation_energy_meV": [243, 133, 0, -27, -21], "the_same_at_the_conduction_band_meV": [831, 441, 0, -484, -1009], "mean_distance_from_Mo_to_its_4_nearest_O_Å": [1.751, 1.753, 1.755, 1.756, 1.758]}, "charge_+2": {"change_in_formation_energy_meV": [106, 57, 0, 18, 65], "the_same_at_the_conduction_band_meV": [497, 263, 0, -286, -594], "mean_distance_from_Mo_to_its_6_nearest_O_Å": [1.958, 1.964, 1.969, 1.975, 1.98]}, "charge_+1": {"change_in_formation_energy_meV": [140, 73, 0, -36, -58], "the_same_at_the_conduction_band_meV": [336, 176, 0, -188, -387], "mean_distance_from_Mo_to_its_6_nearest_O_Å": [2.015, 2.021, 2.027, 2.033, 2.04]}, "(+3/+2)_between_different_centres_above_the_valence_band_eV": [1.224, 1.287, 1.362, 1.408, 1.448], "(+2/+1)_above_the_valence_band_eV": [2.101, 2.082, 2.066, 2.012, 1.944]}, "uniaxial_stress_along_[1 0 0]": {"strain_%": [-1.0, 0.0, 1.0], "stress_GPa": [-1.6, 0.0, 1.59], "volume_change_per_unit_strain": 0.39, "band_gap_eV": [4.221, 4.19, 4.157], "charge_+3": {"change_in_formation_energy_meV": [-6, 0, -16], "the_same_at_the_conduction_band_meV": [86, 0, -116], "mean_distance_from_Mo_to_its_4_nearest_O_Å": [1.762, 1.755, 1.754]}, "charge_+2": {"change_in_formation_energy_meV": [-22, 0, 25], "the_same_at_the_conduction_band_meV": [39, 0, -42], "mean_distance_from_Mo_to_its_6_nearest_O_Å": [1.969, 1.969, 1.97]}, "charge_+1": {"change_in_formation_energy_meV": [4, 0, -1], "the_same_at_the_conduction_band_meV": [34, 0, -34], "mean_distance_from_Mo_to_its_6_nearest_O_Å": [2.026, 2.027, 2.029]}, "(+3/+2)_between_different_centres_above_the_valence_band_eV": [1.346, 1.362, 1.403], "(+2/+1)_above_the_valence_band_eV": [2.092, 2.066, 2.04]}}, "run_times": ["HSE06 relaxation and search for lower states of the perfect supercell, in the DFT code (170 atoms): 29 s on one H200.", "HSE06 relaxation and search for lower states, in the DFT code, 3 runs (170 atoms): 33 to 48 s each on one H200.", "HSE06 relaxations and searches for lower states under strain of the perfect supercell, in the DFT code, 2 runs (170 atoms): 53 to 57 s each on one H200.", "HSE06 relaxations and searches for lower states under strain of the perfect supercell, in the DFT code (170 atoms): 91 s on one H100.", "HSE06 relaxations and searches for lower states under strain, in the DFT code, 3 runs (170 atoms): 181 to 305 s each on one H200.", "DD-r²SCAN relaxation and search for lower states of the perfect supercell, in the DFT code (170 atoms): 42 s on one H200.", "DD-r²SCAN relaxation and search for lower states, in the DFT code, 3 runs (170 atoms): 42 to 65 s each on one H200.", "r²SCAN relaxation and search for lower states of the perfect supercell, in the DFT code (170 atoms): 139 s on 8 vCPUs (AMD EPYC).", "r²SCAN relaxation and search for lower states, in the DFT code, 3 runs (170 atoms): 269 to 694 s each on 8 vCPUs (AMD EPYC, Intel Xeon)."]}